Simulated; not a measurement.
{"series": "Wet etching by water, helped by H₂PO₄⁻, with 3 further water molecules: Si–OSiH₃, with F or OSiH₃ on the centre", "what_changes": "the number of OSiH₃ groups on the centre", "about": "These values are gathered from the members' own records, and the series may have further members that aren't given here. A pair of members is compared in the methods that have both. The methods disagree on it if two put it in opposite orders, each by more than any stated margin, and it's otherwise too close to tell if one is within that margin. Signs are counted likewise. A percentage is null where the mean size is within the margin. Agreement between methods doesn't show that they're right.", "quantities": [{"quantity": "the free-energy barrier at 25 °C, in kJ/mol, as the largest rise from the separate reactants, their complex or an intermediate", "methods_and_checks": ["Each cluster is a free molecule, whose name gives the bond that breaks after a dash, or as atoms 1 and 2 of its SMILES, and one step's rate isn't a film's etch rate. The functionals' values are def2-TZVPD single points by PySCF 2.15.1, in SMD water unless another continuum is named, on B3LYP-D4's structures, which a learned potential proposed, and with B3LYP-D4's vibrations. Any CCSD(T) is Psi4 1.11's DLPNO, with MP2's correction to the basis limit and ωB97M-V's solvation. The separate reactants are the cluster alone, and the etchant with its waters, each at 1 mol/L but for water, which is pure. Every method's barrier is along the path whose top is the lowest found by ωB97M-V, though it may start from a minimum beside that path, and every method's highest free energy is on that same path, which needn't be the lowest by the other methods. These calculations missed their check against measurements. ωB97M-V's barriers are 13 kJ/mol (17%) off on average for molecules in water, and order 49 of 53 clearly different pairs rightly, but its differences are about as far off as the measured ones are large. Against films' etch rates it's 27 kJ/mol (30%) off for Si, Ge and their compounds, and 44 (54%) too low for metals' oxides. It orders only 24 of 35 clear pairs of films rightly, and wrongly makes nitride faster than silica in dilute HF, and Ge slower than Si in H₂O₂.", "Water's own path also runs in such a bath, so a barrier above water's doesn't mean that this etchant slows the step."], "members": [{"member": "SiF₃–OSiH₃", "note": "Associative. Its record lists a doubt.", "ωB97M-V": 47.8, "PBE0-D3(BJ)": 44.6, "r²SCAN-D4": 45.6, "LC-ωPBE-D3(BJ)": 51.6, "ωB97M-V in C-PCM": 48.7}, {"member": "Si(OSiH₃)F₂–OSiH₃", "note": "Associative.", "ωB97M-V": 40.9, "PBE0-D3(BJ)": 44.8, "r²SCAN-D4": 41.6, "LC-ωPBE-D3(BJ)": 42.5, "ωB97M-V in C-PCM": 38.0}, {"member": "Si(OSiH₃)₂F–OSiH₃", "note": "Associative.", "ωB97M-V": 52.3, "PBE0-D3(BJ)": 55.8, "r²SCAN-D4": 51.5, "LC-ωPBE-D3(BJ)": 53.8, "ωB97M-V in C-PCM": 57.0}], "agreement": {"margin": 4.0, "all methods": {"on_each_member's_sign": {"agree": 3, "disagree": 0}, "on_each_pair's_order": {"agree": 1, "disagree": 0, "too_close_to_tell": 2}}, "PBE0-D3(BJ) against ωB97M-V": {"on_each_member's_sign": {"agree": 3, "disagree": 0}, "on_each_pair's_order": {"agree": 2, "disagree": 0, "too_close_to_tell": 1}, "mean_difference": 1.4, "mean_absolute_difference_as_percent_of_the_mean_size": 7.5, "mean_absolute_difference_in_changes_between_members_as_percent_of_their_mean_size": 62.3}, "r²SCAN-D4 against ωB97M-V": {"on_each_member's_sign": {"agree": 3, "disagree": 0}, "on_each_pair's_order": {"agree": 2, "disagree": 0, "too_close_to_tell": 1}, "mean_difference": -0.767, "mean_absolute_difference_as_percent_of_the_mean_size": 2.6, "mean_absolute_difference_in_changes_between_members_as_percent_of_their_mean_size": 25.4}, "LC-ωPBE-D3(BJ) against ωB97M-V": {"on_each_member's_sign": {"agree": 3, "disagree": 0}, "on_each_pair's_order": {"agree": 2, "disagree": 0, "too_close_to_tell": 1}, "mean_difference": 2.3, "mean_absolute_difference_as_percent_of_the_mean_size": 4.9, "mean_absolute_difference_in_changes_between_members_as_percent_of_their_mean_size": 20.2}, "ωB97M-V in C-PCM against ωB97M-V": {"on_each_member's_sign": {"agree": 3, "disagree": 0}, "on_each_pair's_order": {"agree": 3, "disagree": 0}, "mean_difference": 0.9, "mean_absolute_difference_as_percent_of_the_mean_size": 6.0, "mean_absolute_difference_in_changes_between_members_as_percent_of_their_mean_size": 66.7}}}, {"quantity": "the path's highest free energy above the separate reactants at 25 °C, in kJ/mol", "methods_and_checks": ["Each cluster is a free molecule, whose name gives the bond that breaks after a dash, or as atoms 1 and 2 of its SMILES, and one step's rate isn't a film's etch rate. The functionals' values are def2-TZVPD single points by PySCF 2.15.1, in SMD water unless another continuum is named, on B3LYP-D4's structures, which a learned potential proposed, and with B3LYP-D4's vibrations. Any CCSD(T) is Psi4 1.11's DLPNO, with MP2's correction to the basis limit and ωB97M-V's solvation. The separate reactants are the cluster alone, and the etchant with its waters, each at 1 mol/L but for water, which is pure. Every method's barrier is along the path whose top is the lowest found by ωB97M-V, though it may start from a minimum beside that path, and every method's highest free energy is on that same path, which needn't be the lowest by the other methods. These calculations missed their check against measurements. ωB97M-V's barriers are 13 kJ/mol (17%) off on average for molecules in water, and order 49 of 53 clearly different pairs rightly, but its differences are about as far off as the measured ones are large. Against films' etch rates it's 27 kJ/mol (30%) off for Si, Ge and their compounds, and 44 (54%) too low for metals' oxides. It orders only 24 of 35 clear pairs of films rightly, and wrongly makes nitride faster than silica in dilute HF, and Ge slower than Si in H₂O₂.", "Water's own path also runs in such a bath, so a barrier above water's doesn't mean that this etchant slows the step."], "members": [{"member": "SiF₃–OSiH₃", "ωB97M-V": 32.8, "PBE0-D3(BJ)": 32.4, "r²SCAN-D4": 28.9, "LC-ωPBE-D3(BJ)": 34.2, "ωB97M-V in C-PCM": 34.9}, {"member": "Si(OSiH₃)F₂–OSiH₃", "ωB97M-V": 40.9, "PBE0-D3(BJ)": 44.8, "r²SCAN-D4": 41.6, "LC-ωPBE-D3(BJ)": 42.5, "ωB97M-V in C-PCM": 38.0}, {"member": "Si(OSiH₃)₂F–OSiH₃", "ωB97M-V": 52.3, "PBE0-D3(BJ)": 55.8, "r²SCAN-D4": 51.5, "LC-ωPBE-D3(BJ)": 53.8, "ωB97M-V in C-PCM": 57.0}], "agreement": {"margin": 4.0, "all methods": {"on_each_member's_sign": {"agree": 3, "disagree": 0}, "on_each_pair's_order": {"agree": 2, "disagree": 0, "too_close_to_tell": 1}}, "PBE0-D3(BJ) against ωB97M-V": {"on_each_member's_sign": {"agree": 3, "disagree": 0}, "on_each_pair's_order": {"agree": 3, "disagree": 0}, "mean_difference": 2.33, "mean_absolute_difference_as_percent_of_the_mean_size": 6.2, "mean_absolute_difference_in_changes_between_members_as_percent_of_their_mean_size": 22.1}, "r²SCAN-D4 against ωB97M-V": {"on_each_member's_sign": {"agree": 3, "disagree": 0}, "on_each_pair's_order": {"agree": 3, "disagree": 0}, "mean_difference": -1.33, "mean_absolute_difference_as_percent_of_the_mean_size": 4.3, "mean_absolute_difference_in_changes_between_members_as_percent_of_their_mean_size": 23.6}, "LC-ωPBE-D3(BJ) against ωB97M-V": {"on_each_member's_sign": {"agree": 3, "disagree": 0}, "on_each_pair's_order": {"agree": 3, "disagree": 0}, "mean_difference": 1.5, "mean_absolute_difference_as_percent_of_the_mean_size": 3.6, "mean_absolute_difference_in_changes_between_members_as_percent_of_their_mean_size": 1.0}, "ωB97M-V in C-PCM against ωB97M-V": {"on_each_member's_sign": {"agree": 3, "disagree": 0}, "on_each_pair's_order": {"agree": 2, "disagree": 0, "too_close_to_tell": 1}, "mean_difference": 1.3, "mean_absolute_difference_as_percent_of_the_mean_size": 7.7, "mean_absolute_difference_in_changes_between_members_as_percent_of_their_mean_size": 39.0}}}]}